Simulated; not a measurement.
{"material": "Pnma LaAsTe(100) on Pnma NdBO₃(100)", "family": "junctions of semiconductors and insulators", "design": {"substrate": "NdBO3", "film": "LaAsTe", "fit": 1}, "method": "One abrupt interface between two stoichiometric slabs in vacuum, at 0 K, with the film strained to the substrate. Indices are on the axes of each space group's standard setting. Each crystal was relaxed beforehand in r²SCAN+rVV10 in VASP. The learned potential PET-MAD ranked its faces and endings, and with D3 chose the arrangement, and but for magnetic metals and some other magnets set the film's thinning and inner displacements and each slab's far face, which DFT holds as they are. r²SCAN+rVV10 in our DFT code (PAW, 480 eV, dipole correction) relaxed up to 6 Å on each side of the interface, and the same atoms of each slab alone, for up to three pairs of endings. The values are those of the pair with the highest work of separation less the cost of its two cuts, which is the potential's less what the bare slabs gain in DFT. Band edges are those of the unstrained bulk crystals in HSE06, plus any spin–orbit shift from r²SCAN in VASP, lined up by the atoms' potentials in each slab's middle, and followed to the interface along any field there.", "check_against_measurements": {"summary": "The valence offsets were compared with published measurements on 103 pairs, whatever face was measured, and the conduction offsets on 40, many of them derived from measured gaps. They were 0.91 and 0.93 eV off (root mean square). Half of the valence offsets were within 0.38 eV, but 19 missed by over 1 eV, and the worst by 3.9 eV. Sorted afterwards, those with a face that is said to be made neutral by a partly filled plane, or with a warning of a field, did no better than predicting no change, and those with a gap of over 6 eV were about 1.2 eV off. The work and the dipole are unchecked. About a fifth of the library was added after this comparison: most of its magnets, ordered alloys and semimetals, every crystal of over 24 atoms, and those with Pr, Nd or a noble gas.", "properties": {"valence offset": {"bar": "missed, with a mean error in a change of 0.92 eV, against a bar of 0.35 and 1.76 for predicting no change", "least_change_taken_as_resolved": "0.95 eV"}, "conduction offset": {"bar": "missed, with a mean error in a change of 0.70 eV, against a bar of 0.35 and 1.42 for predicting no change", "least_change_taken_as_resolved": "0.95 eV"}}}, "warnings": ["Spin–orbit coupling may close or invert LaAsTe's gap, which these edges don't allow for, so they may be out by a few tenths of an eV.", "The 4f electrons of Nd are held in the core, as for a trivalent atom, by pslibrary's PAW files with an added f projector that was set by agreement with VASP.", "In real NdBO₃, 4f levels can lie inside this gap, which may then be narrower by half an eV or more, and neither code has them.", "Nothing tests how far the two crystals would react in time, or whether this interface could be grown. Other faces, endings or oxygen contents can give very different values."], "caution": "Some of these results are doubtful; see the notes after them.", "substrate": {"formula": "NdBO3", "space_group": "Pnma", "lattice_lengths_A": [5.695, 5.04, 8.076], "face": "(100)", "cells_in_the_ending": 1, "outer_planes_before_relaxing": "BO₃, Nd₂ at 0.9 Å, BO₃ at 1.9 Å, BO₃ at 2.9 Å", "on_the_relaxed_bare_face": "each element's outermost atom lies at a depth of 0.0 Å for B, 0.0 Å for O and 0.9 Å for Nd", "hse06_gap_eV": 6.42, "r2scan_rvv10_gap_without_spin_orbit_coupling_eV": 5.26, "spin_orbit_coupling_included": true, "bare_ionisation_energy_eV": 7.26, "bare_electron_affinity_eV": 0.83}, "film": {"formula": "LaAsTe", "space_group": "Pnma", "lattice_lengths_A": [7.898, 4.183, 10.36], "face": "(100)", "cells_in_the_ending": 1, "outer_planes_before_relaxing": "La, AsTe at 1.5 Å, AsTe at 2.9 Å", "on_the_relaxed_bare_face": "each element's outermost atom lies at a depth of 0.0 Å for La, 0.9 Å for Te and 1.2 Å for As", "note": "The lattice lengths are the unstrained crystal's, and the bare levels the strained film's.", "hse06_gap_eV": 0.46, "r2scan_rvv10_gap_without_spin_orbit_coupling_eV": 0.27, "spin_orbit_coupling_included": true, "bare_ionisation_energy_eV": 2.38, "bare_electron_affinity_eV": 1.92}, "fit": "2 cells of LaAsTe(100) on 2 of NdBO₃(100), with [010] along [001], in 81.4 Å² and 212 atoms; the film is strained by −2.7% and −3.5% in the plane and +2.7% along its normal", "values": {"valence_offset_eV": 5.1, "conduction_offset_eV": -0.86, "work_of_separation_J_per_m2": 0.91, "shortest_distance_across_A": 2.34, "interface_dipole_eV": 0.22, "alignment": "straddling (type I), with the lower conduction edge in LaAsTe and the higher valence edge in LaAsTe"}, "standard_errors": {}, "definitions": {"valence_offset_eV": "The film's valence edge less the substrate's.", "conduction_offset_eV": "The film's conduction edge less the substrate's.", "work_of_separation_J_per_m2": "The energy to part the interface into two relaxed slabs, with the film still strained.", "shortest_distance_across_A": "The shortest distance between an atom of the substrate and one of the film.", "interface_dipole_eV": "How far joining raises the film's levels against the substrate's, from where a common vacuum level puts them."}, "search": ["the learned potential PET-MAD, with D3's dispersion, relaxed 32 placings, and has a work of separation of 0.92 J/m² for this one", "NdBO₃ ends, before relaxing and in one cell of its face, in BO₃, Nd₂ at 0.9 Å, BO₃ at 1.9 Å, BO₃ at 2.9 Å", "LaAsTe ends, before relaxing and in one cell of its face, in La, AsTe at 1.5 Å, AsTe at 2.9 Å", "the potential has no spin, and was given La in place of Nd"], "other_endings": [], "bonding": "shortest distance across 2.34 Å (La–O, the film's atom first); contacts within 1.17 times their covalent radii and 0.7 Å of both atoms' shortest: La–O 3.7 per nm² at 2.34–2.91 Å, Te–Nd 1.2 per nm² at 3.06 Å", "structure": {"cell_A": [[0.0, 8.076, 0.0], [-10.079, 0.0, 0.0], [0.0, 0.0, 60.48]], "symbols": "B O O O Nd Nd O O O B B O O O Nd Nd O O O B B O O O Nd Nd O O O B B O O O Nd Nd O O O B B O O O Nd Nd O O O B B O O O Nd Nd O O O B B O O O Nd Nd O O O B B O O O Nd Nd O O O B B O O O Nd Nd O O O B B O O O Nd Nd O O O B B O O O Nd Nd O O O B B O O O Nd Nd O O O B B O O O Nd Nd O O O B B O O O Nd Nd O O O B La Te As As Te La La Te As As Te La La Te As As Te La La Te As As Te La La Te As As Te La La Te As As Te La La Te As As Te La La Te As As Te La La Te As As Te La La Te As As Te La La Te As As Te La La Te As As Te La", "substrate_atoms": 140, "positions_from_the_learned_potential_A": [[-3.78, 2.0, 7.36], [-4.95, 2.73, 7.48], [-2.61, 2.73, 7.49], [-3.78, 0.64, 7.4], [-3.78, 4.64, 8.38], [-1.26, 0.86, 8.24], [-1.26, 4.64, 9.23], [-0.07, 6.69, 9.18], [-2.44, 6.69, 9.18], [-1.26, 6.01, 9.24], [-3.78, 2.13, 10.25], [-4.96, 1.45, 10.27], [-2.6, 1.45, 10.28], [-3.78, 3.5, 10.39], [-3.78, 7.42, 11.14], [-1.26, 3.37, 11.31], [-1.26, 7.54, 12.08], [-0.08, 5.48, 12.18], [-2.44, 5.48, 12.18], [-1.26, 6.18, 12.19], [-3.78, 1.92, 13.24], [-4.96, 2.61, 13.26], [-2.6, 2.61, 13.26], [-3.78, 0.55, 13.33], [-3.78, 4.72, 14.14], [-1.26, 0.69, 14.22], [-1.26, 4.59, 15.03], [-0.08, 6.65, 15.1], [-2.44, 6.65, 15.1], [-1.26, 5.96, 15.12], [-3.78, 2.12, 16.08], [-4.96, 1.42, 16.11], [-2.6, 1.42, 16.11], [-3.78, 3.48, 16.18], [-3.78, 7.39, 16.98], [-1.26, 3.35, 17.07], [-1.26, 7.52, 17.87], [-0.08, 5.46, 17.95], [-2.44, 5.46, 17.95], [-1.26, 6.16, 17.97], [-3.78, 1.92, 18.93], [-4.96, 2.61, 18.96], [-2.6, 2.61, 18.96], [-3.78, 0.55, 19.03], [-3.78, 4.72, 19.83], [-1.26, 0.69, 19.92], [-1.26, 4.59, 20.72], [-0.08, 6.65, 20.79], [-2.44, 6.65, 20.79], [-1.26, 5.96, 20.82], [-3.79, 2.15, 21.9], [-4.96, 1.44, 21.93], [-2.61, 1.45, 21.88], [-3.8, 3.5, 22.03], [-3.78, 7.42, 22.73], [-1.23, 3.34, 22.82], [-1.25, 7.58, 23.72], [-0.07, 5.5, 23.72], [-2.41, 5.51, 23.64], [-1.24, 6.22, 23.75], [-3.81, 1.83, 24.89], [-4.97, 2.57, 24.96], [-2.61, 2.5, 24.79], [-3.85, 0.48, 25.02], [-3.56, 4.67, 25.54], [-1.21, 0.65, 25.89], [-1.31, 4.64, 26.46], [-0.12, 6.7, 26.57], [-2.49, 6.68, 26.84], [-1.29, 5.98, 26.73], [-8.82, 2.0, 7.36], [-9.99, 2.73, 7.48], [-7.65, 2.73, 7.49], [-8.82, 0.64, 7.4], [-8.82, 4.64, 8.38], [-6.3, 0.86, 8.24], [-6.3, 4.64, 9.23], [-5.11, 6.69, 9.18], [-7.48, 6.69, 9.18], [-6.3, 6.01, 9.24], [-8.82, 2.13, 10.25], [-10.0, 1.45, 10.27], [-7.64, 1.45, 10.28], [-8.82, 3.5, 10.39], [-8.82, 7.42, 11.14], [-6.3, 3.37, 11.31], [-6.3, 7.54, 12.08], [-5.12, 5.48, 12.18], [-7.48, 5.48, 12.18], [-6.3, 6.18, 12.19], [-8.82, 1.92, 13.24], [-10.0, 2.61, 13.26], [-7.64, 2.61, 13.26], [-8.82, 0.55, 13.33], [-8.82, 4.72, 14.14], [-6.3, 0.69, 14.22], [-6.3, 4.59, 15.03], [-5.12, 6.65, 15.1], [-7.48, 6.65, 15.1], [-6.3, 5.96, 15.12], [-8.82, 2.12, 16.08], [-10.0, 1.42, 16.11], [-7.64, 1.42, 16.11], [-8.82, 3.48, 16.18], [-8.82, 7.39, 16.98], [-6.3, 3.35, 17.07], [-6.3, 7.52, 17.87], [-5.12, 5.46, 17.95], [-7.48, 5.46, 17.95], [-6.3, 6.16, 17.97], [-8.82, 1.92, 18.93], [-10.0, 2.61, 18.96], [-7.64, 2.61, 18.96], [-8.82, 0.55, 19.03], [-8.82, 4.72, 19.83], [-6.3, 0.69, 19.92], [-6.3, 4.59, 20.72], [-5.12, 6.65, 20.79], [-7.48, 6.65, 20.79], [-6.3, 5.96, 20.82], [-8.8, 2.13, 21.89], [-9.98, 1.42, 21.87], [-7.62, 1.43, 21.94], [-8.81, 3.48, 22.0], [-8.81, 7.41, 22.73], [-6.31, 3.38, 22.88], [-6.33, 7.52, 23.76], [-5.13, 5.48, 23.86], [-7.5, 5.45, 23.7], [-6.33, 6.15, 23.85], [-8.79, 1.96, 24.9], [-9.99, 2.61, 24.85], [-7.63, 2.68, 25.01], [-8.76, 0.59, 24.99], [-8.94, 4.83, 25.68], [-6.36, 0.62, 25.77], [-5.01, 5.02, 27.44], [-5.48, 7.37, 27.49], [-7.01, 5.96, 26.42], [-5.88, 6.07, 27.17], [-8.93, 1.5, 53.12], [-6.78, 3.52, 52.28], [-0.83, 3.51, 51.98], [-0.03, 1.49, 50.56], [-3.91, 1.49, 50.57], [-6.9, 1.49, 49.54], [-2.06, 3.51, 49.08], [-8.95, 3.51, 48.08], [-5.05, 3.51, 47.96], [-5.88, 1.47, 46.6], [-1.99, 1.5, 46.56], [-8.98, 1.5, 45.5], [-3.94, 3.52, 45.03], [-7.03, 3.52, 43.97], [-0.85, 3.49, 43.94], [-0.05, 1.5, 42.54], [-3.95, 1.47, 42.51], [-7.04, 1.47, 41.44], [-2.0, 3.49, 40.98], [-8.99, 3.49, 39.92], [-5.09, 3.52, 39.89], [-5.88, 1.47, 38.48], [-1.99, 1.5, 38.45], [-8.98, 1.5, 37.39], [-3.94, 3.52, 36.92], [-7.03, 3.52, 35.86], [-0.85, 3.49, 35.83], [-0.0, 1.48, 34.42], [-3.88, 1.49, 34.4], [-7.02, 1.49, 33.32], [-1.91, 3.51, 32.93], [-9.0, 3.46, 31.9], [-5.05, 3.52, 31.85], [-5.85, 1.51, 30.37], [-1.6, 1.63, 28.96], [-4.0, 3.65, 29.16], [-8.93, 5.54, 53.12], [-6.78, 7.55, 52.28], [-0.83, 7.55, 51.98], [-0.03, 5.53, 50.56], [-3.91, 5.53, 50.57], [-6.9, 5.53, 49.54], [-2.06, 7.55, 49.08], [-8.95, 7.55, 48.08], [-5.05, 7.54, 47.96], [-5.88, 5.51, 46.6], [-1.99, 5.54, 46.56], [-8.98, 5.54, 45.5], [-3.94, 7.56, 45.03], [-7.03, 7.56, 43.97], [-0.85, 7.53, 43.94], [-0.05, 5.54, 42.54], [-3.95, 5.51, 42.51], [-7.04, 5.51, 41.44], [-2.0, 7.53, 40.98], [-8.99, 7.53, 39.92], [-5.09, 7.56, 39.89], [-5.88, 5.51, 38.48], [-1.99, 5.54, 38.45], [-8.98, 5.54, 37.39], [-3.94, 7.56, 36.92], [-7.03, 7.56, 35.86], [-0.85, 7.53, 35.83], [-0.04, 5.52, 34.47], [-3.93, 5.53, 34.37], [-7.13, 5.55, 33.34], [-1.92, 7.52, 32.91], [-9.02, 7.6, 31.88], [-5.0, 7.59, 31.75], [-5.93, 5.57, 30.58], [-1.74, 5.45, 30.36], [-3.69, 7.42, 28.96]], "relaxed_positions_A": [[-3.78, 2.0, 7.36], [-4.95, 2.73, 7.48], [-2.61, 2.73, 7.49], [-3.78, 0.64, 7.4], [-3.78, 4.64, 8.38], [-1.26, 0.86, 8.24], [-1.26, 4.64, 9.23], [-0.07, 6.69, 9.18], [-2.44, 6.69, 9.18], [-1.26, 6.01, 9.24], [-3.78, 2.13, 10.25], [-4.96, 1.45, 10.27], [-2.6, 1.45, 10.28], [-3.78, 3.5, 10.39], [-3.78, 7.42, 11.14], [-1.26, 3.37, 11.31], [-1.26, 7.54, 12.08], [-0.08, 5.48, 12.18], [-2.44, 5.48, 12.18], [-1.26, 6.18, 12.19], [-3.78, 1.92, 13.24], [-4.96, 2.61, 13.26], [-2.6, 2.61, 13.26], [-3.78, 0.55, 13.33], [-3.78, 4.72, 14.14], [-1.26, 0.69, 14.22], [-1.26, 4.59, 15.03], [-0.08, 6.65, 15.1], [-2.44, 6.65, 15.1], [-1.26, 5.96, 15.12], [-3.78, 2.12, 16.08], [-4.96, 1.42, 16.11], [-2.6, 1.42, 16.11], [-3.78, 3.48, 16.18], [-3.78, 7.39, 16.98], [-1.26, 3.35, 17.07], [-1.26, 7.52, 17.87], [-0.08, 5.46, 17.95], [-2.44, 5.46, 17.95], [-1.26, 6.16, 17.97], [-3.78, 1.92, 18.93], [-4.96, 2.61, 18.96], [-2.6, 2.61, 18.96], [-3.78, 0.55, 19.03], [-3.78, 4.72, 19.83], [-1.26, 0.69, 19.92], [-1.26, 4.59, 20.72], [-0.08, 6.65, 20.79], [-2.44, 6.65, 20.79], [-1.26, 5.96, 20.82], [-3.79, 2.12, 21.79], [-4.96, 1.41, 21.85], [-2.6, 1.44, 21.78], [-3.82, 3.48, 21.89], [-3.78, 7.37, 22.68], [-1.22, 3.32, 22.74], [-1.27, 7.53, 23.5], [-0.04, 5.49, 23.55], [-2.4, 5.44, 23.53], [-1.24, 6.17, 23.59], [-3.8, 1.86, 24.67], [-4.96, 2.58, 24.79], [-2.61, 2.52, 24.54], [-3.84, 0.49, 24.75], [-3.46, 4.62, 25.51], [-1.24, 0.61, 25.6], [-1.18, 4.71, 26.17], [-0.07, 6.78, 26.34], [-2.46, 6.7, 26.53], [-1.23, 6.05, 26.47], [-8.82, 2.0, 7.36], [-9.99, 2.73, 7.48], [-7.65, 2.73, 7.49], [-8.82, 0.64, 7.4], [-8.82, 4.64, 8.38], [-6.3, 0.86, 8.24], [-6.3, 4.64, 9.23], [-5.11, 6.69, 9.18], [-7.48, 6.69, 9.18], [-6.3, 6.01, 9.24], [-8.82, 2.13, 10.25], [-10.0, 1.45, 10.27], [-7.64, 1.45, 10.28], [-8.82, 3.5, 10.39], [-8.82, 7.42, 11.14], [-6.3, 3.37, 11.31], [-6.3, 7.54, 12.08], [-5.12, 5.48, 12.18], [-7.48, 5.48, 12.18], [-6.3, 6.18, 12.19], [-8.82, 1.92, 13.24], [-10.0, 2.61, 13.26], [-7.64, 2.61, 13.26], [-8.82, 0.55, 13.33], [-8.82, 4.72, 14.14], [-6.3, 0.69, 14.22], [-6.3, 4.59, 15.03], [-5.12, 6.65, 15.1], [-7.48, 6.65, 15.1], [-6.3, 5.96, 15.12], [-8.82, 2.12, 16.08], [-10.0, 1.42, 16.11], [-7.64, 1.42, 16.11], [-8.82, 3.48, 16.18], [-8.82, 7.39, 16.98], [-6.3, 3.35, 17.07], [-6.3, 7.52, 17.87], [-5.12, 5.46, 17.95], [-7.48, 5.46, 17.95], [-6.3, 6.16, 17.97], [-8.82, 1.92, 18.93], [-10.0, 2.61, 18.96], [-7.64, 2.61, 18.96], [-8.82, 0.55, 19.03], [-8.82, 4.72, 19.83], [-6.3, 0.69, 19.92], [-6.3, 4.59, 20.72], [-5.12, 6.65, 20.79], [-7.48, 6.65, 20.79], [-6.3, 5.96, 20.82], [-8.79, 2.12, 21.8], [-9.97, 1.41, 21.79], [-7.6, 1.44, 21.86], [-8.81, 3.48, 21.88], [-8.8, 7.4, 22.66], [-6.28, 3.38, 22.83], [-6.31, 7.49, 23.57], [-5.1, 5.47, 23.84], [-7.47, 5.42, 23.56], [-6.3, 6.12, 23.76], [-8.78, 1.98, 24.73], [-9.98, 2.63, 24.66], [-7.61, 2.7, 24.88], [-8.74, 0.61, 24.75], [-8.93, 4.87, 25.5], [-6.35, 0.61, 25.51], [-5.08, 5.11, 27.15], [-5.48, 7.48, 27.24], [-7.04, 6.15, 26.13], [-5.91, 6.2, 26.89], [-9.06, 1.66, 53.08], [-6.92, 3.67, 52.25], [-0.97, 3.67, 51.94], [-0.16, 1.65, 50.52], [-4.04, 1.65, 50.54], [-7.03, 1.65, 49.5], [-2.2, 3.67, 49.04], [-9.08, 3.67, 48.04], [-5.18, 3.66, 47.92], [-6.02, 1.63, 46.56], [-2.13, 1.66, 46.52], [-9.11, 1.66, 45.46], [-4.07, 3.68, 45.0], [-7.17, 3.68, 43.94], [-0.98, 3.65, 43.9], [-0.19, 1.66, 42.5], [-4.08, 1.63, 42.47], [-7.18, 1.63, 41.4], [-2.14, 3.65, 40.94], [-9.13, 3.65, 39.88], [-5.22, 3.68, 39.85], [-6.02, 1.63, 38.44], [-2.13, 1.66, 38.41], [-9.11, 1.66, 37.35], [-4.07, 3.68, 36.88], [-7.17, 3.68, 35.82], [-0.98, 3.65, 35.79], [-0.13, 1.62, 34.33], [-4.07, 1.65, 34.31], [-7.23, 1.65, 33.28], [-2.02, 3.69, 32.9], [-9.16, 3.62, 31.77], [-5.19, 3.73, 31.93], [-5.95, 1.65, 30.34], [-1.95, 2.06, 28.19], [-4.32, 3.86, 29.12], [-9.06, 5.7, 53.08], [-6.92, 7.71, 52.25], [-0.97, 7.71, 51.94], [-0.16, 5.69, 50.52], [-4.04, 5.69, 50.54], [-7.03, 5.69, 49.5], [-2.2, 7.71, 49.04], [-9.08, 7.71, 48.04], [-5.18, 7.7, 47.92], [-6.02, 5.67, 46.56], [-2.13, 5.7, 46.52], [-9.11, 5.7, 45.46], [-4.07, 7.72, 45.0], [-7.17, 7.71, 43.94], [-0.98, 7.69, 43.9], [-0.19, 5.7, 42.5], [-4.08, 5.67, 42.47], [-7.18, 5.67, 41.4], [-2.14, 7.69, 40.94], [-9.13, 7.69, 39.88], [-5.22, 7.72, 39.85], [-6.02, 5.67, 38.44], [-2.13, 5.7, 38.41], [-9.11, 5.7, 37.35], [-4.07, 7.72, 36.88], [-7.17, 7.71, 35.82], [-0.98, 7.69, 35.79], [-0.18, 5.67, 34.42], [-4.15, 5.68, 34.28], [-7.37, 5.72, 33.28], [-2.04, 7.64, 32.9], [-9.2, 7.79, 31.76], [-5.12, 7.78, 31.75], [-6.11, 5.79, 30.52], [-1.93, 5.62, 30.22], [-3.84, 7.66, 28.9]], "largest_force_eV_per_A": 0.07}, "notes_on_the_results": {"warnings": ["The joined cell has next to no gap in r²SCAN, so the offsets depend on how the states there are filled.", "The joined cell has rearranged, moving an atom of O in NdBO₃ by 1.5 Å and an atom of Te in LaAsTe by 2.2 Å, and another search could end elsewhere.", "The crystals have begun to react or mix, and the values include that. These atoms have lost at least half of their shortest bonds to their own crystal, and are bonded to the other: 1 Te of LaAsTe (from La to Nd)."]}, "run_times": ["structure search with the learned potential PET-MAD and D3 (212 atoms): 630 s on 16 vCPUs (AMD EPYC).", "r²SCAN+rVV10 potentials and edges of a bulk crystal in our DFT code, 2 runs (12 to 20 atoms): 10 to 11 s each on 16 vCPUs (Intel Xeon).", "HSE06 band edges of a bulk crystal in our DFT code (20 atoms): 146 s on 16 vCPUs (AMD EPYC).", "HSE06 band edges of a bulk crystal in our DFT code (12 atoms): 24 s on 16 vCPUs (AMD EPYC).", "r²SCAN+rVV10 relaxation of a slab in our DFT code, 3 runs (72 to 212 atoms): 104 to 2,413 s each on 16 vCPUs (AMD EPYC, Intel Xeon).", "r²SCAN+rVV10 single point of a slab in our DFT code, 3 runs (72 to 212 atoms): 46 to 421 s each on 16 vCPUs (AMD EPYC)."]}